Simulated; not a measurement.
{"interface": "coherent interface of Ir(111) with Ru(0001)", "series": ["Clean interfaces of Ir(111) with liners and caps", "Clean interfaces of conductors with Ru(0001)"], "method": "Plane-wave PAW r²SCAN in our DFT code, at 0 K, with a smooth cutoff centred on 570 eV. The cell is a superlattice of 120 atoms and 77 Å², with no vacuum. The wire, Ir, has its own lattice, and its partner is strained to fit. The atoms and the period were relaxed with 3×3 k-points in the plane and 0.25 eV of Gaussian smearing. The works are from single points with 5×5 k-points and 0.2 eV, extrapolated to no smearing, each with a search for lower electronic states, magnetic ones included. The superlattice's k-points are staggered along z on purpose, for which our DFT code can warn of an asymmetric mesh. A parted cell has 13 Å of vacuum and a dipole correction, and was shaken and relaxed, with the atoms at the superlattice's second interface held. No reconstruction of a bare face was searched for. r²SCAN+rVV10, PBEsol and RPBE are single points on those structures, scaled to their own volumes of Ir.", "search": "The learned potentials PET-MAD-XS and PET-MAD proposed forms of a slab, in two independent searches. They made 36 relaxations and 96 short anneals, over translations of one crystal and over the number of Ir atoms at the interface. DFT's low forms then had 4 anneals of 20 ps on another learned potential. The orientation and the partner's termination were chosen, and not searched. The interface was kept sharp, so mixing and reaction weren't tried. r²SCAN relaxed 7 of the forms. The lowest (on the finer mesh, where several were close), or a more symmetric one within 0.03 eV of it, was closed into the superlattice, whose second interface is as cut. That was relaxed again when shaken, and with the potential's likeliest vacancies and extra Ir atoms. Nothing there was over 0.05 eV lower.", "known_errors": "On the same structures of nine interfaces with small repeats and no magnetic metal, two of them with compound wires, VASP's r²SCAN (with rVV10 for one), on other k-points, gave works of separation within 0.05 J/m², and within 1.4%, of our DFT code's. In 12 interfaces with elemental wires that were drawn at random, and in five on SiO2, further anneals of twice the length, from another seed, found no form over 0.05 eV lower. No conductor's thickness was tested. A real liner is often amorphous, off its formula, oxidised or mixed with the wire, and a small cell has no widely spaced misfit dislocations.", "lab_check": "This sort missed its lab check, of works of adhesion. Differences between pairs were off by 1.35 J/m², or 143% of their measured size. Ours was the weakest of the one to three interfaces that we calculated for a pair. Those are at 0 K, and their bare faces can be far more reactive than real ones, while most measurements were made hot.", "works": {"about": "The work of adhesion parts the two materials, and leaves a perfect face of Ir. It's also the work of separation. The last work parts the wire itself, and leaves its 12 nearest atoms in the cell on the partner, in the nearest minimum.", "work_of_adhesion_J_m2": {"r²SCAN": 5.48, "r²SCAN+rVV10": 6.35, "PBEsol": 5.82, "RPBE": 4.6}, "work_of_parting_within_the_wire_J_m2": {"r²SCAN": 4.76, "r²SCAN+rVV10": 5.67, "PBEsol": 5.09, "RPBE": 3.92}, "weaker_cut_by_the_works_of_separation_and_of_parting": {"within the wire": ["r²SCAN", "r²SCAN+rVV10", "PBEsol", "RPBE"]}}, "r²SCAN": {"surface_cells_of_wire_and_partner": [1, 1], "angle_between_their_shortest_lattice_vectors_deg": 0.0, "wire_strain_percent": 0, "partner_principal_strains_percent": [0.5, 0.5], "wire_thickness_A": 13.3, "partner_thickness_A": 8.5, "wire_atoms_in_a_full_layer": 12, "wire_atoms_added_at_the_interface": 0, "wires_outer_layers": [{"atoms": 12, "spacing_from_the_partners_first_layer_A": 2.17}], "pairs_across_the_interface": {"Ir-Ru": {"shortest_A": 2.68, "within_3.44_A": {"pairs_per_nm2": 46.9, "mean_A": 2.68}}}, "layers": {"the wire's first layer": {"Ir": {"atoms": 12, "bader_charge_e": -0.11, "range_of_heights_A": 0.0}}, "the partner's first layer": {"Ru": {"atoms": 12, "bader_charge_e": 0.11, "range_of_heights_A": 0.0}}, "the wire's middle": {"Ir": {"atoms": 24, "bader_charge_e": 0.01}}, "the partner's middle": {"Ru": {"atoms": 24, "bader_charge_e": 0.01}}}, "work_functions_of_the_bare_faces_eV": {"wire": 5.53, "partner, as strained": 4.98}, "with_more_or_fewer_of_the_wires_atoms": {"about": "These are on the relaxations' mesh, with atoms taken from or given to bulk Ir. The search's slabs have only about 8 Å of the wire, with a free face, and could slide and rebuild. The defects began in the wire's first two layers, and were relaxed with the period and the second interface held, so the two can differ.", "lowest_formation_energy_found_in_the_superlattice_eV": {"vacancy": 1.76, "extra atom": 8.76}, "lowest_slab_found_by_atoms_added_eV": {"-1": 2.52, "0": 0.0, "+1": 8.38}}}, "structure": {"about": "The superlattice's repeat, relaxed in r²SCAN, in Å. The interface is at z = 10.91, with the wire below it, and x is the wire's [-101].", "cell": [[2.719, 0.0, 0.0], [-1.359, 2.354, 0.0], [0.0, 0.0, 21.83]], "atoms": ["Ir 1.353 0.785 0.931", "Ir 2.713 0.000 3.146", "Ir -0.006 1.570 5.365", "Ir 1.353 0.785 7.580", "Ir 2.713 0.000 9.829", "Ru -0.006 1.570 12.001", "Ru 2.713 0.000 14.111", "Ru -0.006 1.570 16.230", "Ru 2.713 0.000 18.340", "Ir -0.006 1.570 20.512"]}, "run_times": ["search for the interface's forms with the learned potentials PET-MAD-XS and PET-MAD, 2 runs (96 atoms): 431 to 548 s each on 16 vCPUs (AMD EPYC).", "r²SCAN relaxation of a bulk crystal, in our DFT code, 2 runs (2 to 4 atoms): 11 to 13 s each on 8 vCPUs (AMD EPYC).", "r²SCAN relaxation, in our DFT code, 7 runs (95 to 97 atoms): 46 to 192 s each on 16 vCPUs (AMD EPYC).", "anneals by molecular dynamics, and relaxations with a learned potential, and not DFT (96 atoms): 390 s on one shared H100.", "search for the second interface's translation with the learned potential PET-MAD (120 atoms): 37 s on 8 vCPUs (AMD EPYC).", "r²SCAN relaxation, in our DFT code, 8 runs (119 to 121 atoms): 9 to 20 s each on one H200.", "search for vacancies and extra atoms with the learned potential PET-MAD (120 atoms): 65 s on 16 vCPUs (Intel Xeon).", "r²SCAN single point, in our DFT code, 3 runs (120 atoms): 72 to 98 s each on one H200.", "r²SCAN+rVV10 relaxation of a bulk crystal, in our DFT code (4 atoms): 14 s on 8 vCPUs (AMD EPYC).", "r²SCAN+rVV10 single point, in our DFT code, 3 runs (120 atoms): 66 to 94 s each on one H200.", "PBEsol relaxation of a bulk crystal, in our DFT code (4 atoms): 13 s on 8 vCPUs (AMD EPYC).", "PBEsol single point, in our DFT code, 3 runs (120 atoms): 47 to 49 s each on one H200.", "RPBE relaxation of a bulk crystal, in our DFT code (4 atoms): 10 s on 8 vCPUs (AMD EPYC).", "RPBE single point, in our DFT code, 3 runs (120 atoms): 47 to 50 s each on one H200."]}